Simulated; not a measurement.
{"formula": "CaNiSn2", "space_group": "Cmcm", "property": "Bader charges", "method": {"name": "r²SCAN, with Bader's analysis of the density", "program": "our DFT code", "known_error": "In our tests on over 100 crystals, our DFT code's and VASP's mean charges of an element differed by 0.01 e in the median, and by about 0.3 e at most, in perchlorates, where our DFT code's match a calculation with all the electrons."}, "notes": ["A Bader charge is not an oxidation state: in a salt it's usually smaller, and in an alloy it also counts how the atoms share the space.", "Our own script averages the atoms' charges, and gives any maximum of the density on a bond between two like atoms of a non-metal or metalloid to those atoms.", "Electrons between the atoms, as in an electride, count as an atom's unless the density has a maximum there.", "The values leave out spin–orbit coupling."], "values": {"mean_charges_e": {"Ca": 1.36, "Ni": -0.66, "Sn": -0.35}, "mean_basin_volumes_Å3": {"Ca": 14.4, "Ni": 17.3, "Sn": 27.5}}, "structure": {"cell": {"a": 4.209, "b": 11.281, "c": 7.31}, "sites": [["Ca", "4c", 0, 0.0598, 0.25], ["Ni", "4c", 0, 0.7902, 0.25], ["Sn", "8f", 0, 0.3492, 0.0467]], "relaxed_in": "r²SCAN", "starting_structure": "a guess, made by putting other elements into another crystal's structure, and relaxing or resizing it with learned potentials"}, "ground_state": {"method": "r²SCAN", "program": "our DFT code", "energy_above_hull_meV_per_atom": 7, "magnetic_order": "none"}, "run_times": {"this_property": ["Our DFT code, r²SCAN single point with Bader charges (8 atoms, 540 k-points): 39 s on 4 vCPUs (AMD EPYC)."]}}